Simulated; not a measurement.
{"reaction": "Mo(CO)5 + SiH4 → MoH(SiH3)(CO)5", "what": "Oxidative addition in the gas: the metal inserts into the Si–H bond of SiH4.", "about": "One reaction of two uncharged molecules in the gas. The first is a precursor for atomic layer or chemical vapour deposition, a fragment of one or the product of its earlier exchanges, and the other a co-reactant, etchant, by-product or radical that it may meet. Such reactions run where doses overlap, and are only analogues of those on a surface. The reaction was listed by rule, so the same pair may react faster in another way, and its molecules may never have been made. Each is taken as a monomer, though some, such as BH3 and many of Al's, dimerise. Formulas show which atoms are joined, and no multiple bonds.", "method": {"program": "PySCF 2.15.1, in Gaussian basis sets with density fitting. Elements beyond Kr have scalar-relativistic core potentials, and lighter ones no relativity.", "search": "The learned potential OrbMol-v2 searched each molecule's shapes, conformers and spins. It sought the path from random guesses with the bonds half made, and by drawing the free molecules together, and followed each saddle down on both sides. Isomers of one complex are taken to interconvert freely.", "structures": "The lowest few forms of each molecule and the lowest path's saddles were relaxed in ωB97X-D3(BJ), in def2-TZVP with def2-SVP on C and H. So were that path's intermediates, and the reactants' complex and the deepest one where the potential binds them by over 34 kJ/mol, in one whole spin. That functional also gave the harmonic vibrations (by finite differences), the dipoles, the Mayer bond orders and the Hirshfeld charges, whose free atoms are spherical, spin-restricted Hartree–Fock ones.", "energies": "Single points on those structures in def2-TZVPD, with no counterpoise correction. ωB97M-V is the main method, and each molecule has the spin that is lowest in it. Open shells are unrestricted, and so is a singlet saddle, pair's complex or molecule with a partly filled d shell, where ωB97X-D3(BJ) finds that lower. Those states were tested for stability only in that functional, from which the others start. The d⁰ molecules of Cr, Ru and Os were tested too, unless a doubt says otherwise, but are taken as open shells only where all four functionals prefer that by 8 kJ/mol or more, since exact exchange favours it. Other singlet molecules are restricted and untested. r²SCAN has no exact exchange, and usually puts barriers too low. Spin–orbit coupling is left out, but for the levels of free O, OH and halogen atoms, which are from separate first-order PBE0 runs in our DFT code.", "CCSD(T)": "On restricted Hartree–Fock orbitals with a frozen core, in def2-TZVPP, plus MP2's change on going to def2-QZVPP. It isn't extrapolated to a complete basis. Transition metals' outer s and p shells, and the d shells of Ga to Br and In to I, are correlated in these valence bases with no counterpoise correction, which overbinds their saddles and complexes (by up to 26 kJ/mol, or 39%, in a few tests in MP2).", "thermal_terms": "Ideal gases at 1 bar, of rigid rotors with unscaled harmonic vibrations, each in one conformer. The entropy of modes under about 100 cm⁻¹ is damped by Grimme's formula. All the methods share these terms.", "rates": "Transition-state theory from the free reactants over each saddle, with Eckart's tunnelling. That is in series with their meeting, as hard spheres 5 Å across, and with the products' parting, by detailed balance with such a meeting (or for a single product, with its falling apart at kT/h). They're forward rates, in the limit of high pressure, with any complex in a steady state. An error of 10 kJ/mol changes one eightfold at 300 °C. The shared entropies' error can be tenfold too, and isn't in the spread."}, "known_errors": ["Against measurements on small molecules, ωB97M-V missed three of our five marks. Its reaction enthalpies are off by 7 kJ/mol on average (8%) in 27 cases with no transition metal, which passed, and by 20 (24%) in 14 with one, which missed. Its 16 rates of abstraction are off threefold on average, which passed. Its 12 other rates are off twentyfold, and their changes between like cases by 106%, which missed. The worst are its only two of transition metals: Ti(NMe2)4 with NH3 is ten million times too slow, for no known reason, and Fe(CO)4 with H2, which changes spin, 20,000 times too fast. Its 20 activation energies are off by 7 kJ/mol (42%), which missed. In that order CCSD(T), which lacks that Ti case, is off by 6%, 16%, elevenfold, eightfold and 21%. Four more cases have no calculated rate. Nearly all the rates are of silanes and germanes, and none is of Mo, W, Ru, Rh or Ir, nor of an exchange between centres, a silylation, an addition to an oxo or a transfer of O.", "In 47 random cases with a rate, most of them small, a separate search from other random starts gave one over ten times higher in 1 (2%), by 300,000 times, and over ten times lower in 2.", "DFT refines only the potential's lowest saddle for a stage, unless that fails. "], "molecules": {"Mo(CO)5": {"spin": "singlet", "charges_e": ["Mo +0.27"], "dipole_D": 2.78, "symmetry_number": 4}, "SiH4": {"spin": "singlet", "reacting_bonds": ["Si–H 1.48 Å, order 0.96"], "charges_e": ["Si +0.29"], "dipole_D": 0.0, "symmetry_number": 12}, "MoH(SiH3)(CO)5": {"spin": "singlet", "reacting_bonds": ["Mo–Si 2.60 Å, order 0.72", "Mo–H 1.73 Å, order 0.68"], "charges_e": ["Mo +0.17"], "dipole_D": 1.24, "symmetry_number": 1}}, "the_parted_bond_in_the_product": "Si–H 4.01 Å, order 0.00", "reaction_enthalpy_at_298_K_kJ_mol": {"ωB97M-V": -30.6, "PW6B95-D3(BJ)": -12.7, "PBE0-D3(BJ)": -24.9, "r²SCAN-D4": -16.3, "CCSD(T)": -26.5, "range": "17.9 kJ/mol, 81% of their mean size", "signs": "agree"}, "of_which_zero_point_kJ_mol": 2.6, "reaction_entropy_at_298_K_J_mol_K": -128.6, "ωB97M-V_reaction_free_energy_at_1_bar_kJ_mol": {"100 °C": 17.9, "200 °C": 31.0, "300 °C": 44.0, "400 °C": 56.7}, "paths": [{"whole_spin": "singlet", "tries": 216, "path": "The lowest found. A lower one may exist.", "stages": [{"no_barrier": "On the potential the free reactants can fall together into an intermediate with both the old and the new bonds with no barrier. ωB97X-D3(BJ) single points at 18 places on that approach, from +5 to -92 kJ/mol over those molecules in their lowest spins, show none over 4 kJ/mol, though one between two of them wouldn't show, and that functional and basis tend to bind more than ωB97M-V does."}, {"saddle_between": "an intermediate with both the old and the new bonds and the product, by descents on the potential, whose saddle is like this one", "imaginary_mode_cm-1": "88i", "enthalpy_over_the_free_reactants_at_298_K_kJ_mol": {"ωB97M-V": 14.0, "PW6B95-D3(BJ)": 35.8, "PBE0-D3(BJ)": 20.5, "r²SCAN-D4": 28.0, "CCSD(T)": 22.3, "range": "21.8 kJ/mol, 90% of their mean size", "signs": "agree"}, "of_which_zero_point_kJ_mol": 2.5, "entropy_at_298_K_J_mol_K": -141.8, "parting": ["Si–H 3.03 Å, order 0.00"], "forming": ["Mo–Si 2.60 Å, order 0.70", "Mo–H 1.74 Å, order 0.71"], "other_bonds_between_the_two": ["C–Si 2.65 Å, order 0.17", "C–H 1.99 Å, order 0.14"], "charge_on_the_first_reactants_atoms_e": 0.18, "structure_Å": "Mo 0.00 0.00 0.00; C 0.55 -0.62 -1.94; O 0.89 -0.96 -2.97; C 1.10 0.43 1.58; O 1.79 0.65 2.47; C -1.50 0.42 1.30; O -2.35 0.64 2.02; C -0.94 1.52 -1.02; O -1.39 2.39 -1.60; C -0.84 -1.87 0.15; O -1.24 -2.94 0.23; Si 1.82 1.76 -0.60; H 1.32 -1.09 0.32; H 3.19 1.26 -0.31; H 1.66 3.04 0.13; H 1.78 2.09 -2.05"}], "lowest_complexes_found": [{"what": "an intermediate with both the old and the new bonds", "enthalpy_over_the_free_reactants_at_298_K_kJ_mol": {"ωB97M-V": -80.2, "PW6B95-D3(BJ)": -73.9, "PBE0-D3(BJ)": -79.4, "r²SCAN-D4": -73.7, "range": "6.5 kJ/mol, 8% of their mean size", "signs": "agree"}, "entropy_at_298_K_J_mol_K": -131.6, "parting": ["Si–H 1.59 Å, order 0.59"], "forming": ["Mo–Si 2.76 Å, order 0.40", "Mo–H 1.84 Å, order 0.34"], "charge_on_the_first_reactants_atoms_e": 0.01}]}], "rates": {"°C": [100, 200, 300, 400], "log10_rate_constant_cm3_per_molecule_and_s": {"ωB97M-V": [-15.7, -15.1, -14.6, -14.2], "PW6B95-D3(BJ)": [-18.8, -17.5, -16.6, -15.9], "PBE0-D3(BJ)": [-16.7, -15.8, -15.2, -14.7], "r²SCAN-D4": [-17.7, -16.6, -15.9, -15.3], "CCSD(T)": [-16.9, -16.0, -15.4, -14.9], "range": [3.1, 2.4, 2.0, 1.7]}, "ωB97M-V_log10_chance_per_collision": [-6.4, -5.8, -5.3, -5.0], "ωB97M-V_limited_at_300_°C_by": "a saddle", "ωB97M-V_tunnelling_factor_at_the_highest_saddle": [1.0, 1.0, 1.0, 1.0]}, "doubts": ["A single product has to lose its energy in collisions, so at a reactor's low pressure the rate can be far lower, or the product may fall apart in another way.", "Some of these results are doubtful; see the notes after them."], "notes_on_the_results": {"doubts": ["In ωB97X-D3(BJ) MoH(SiH3)(CO)5 has a singlet form at least 48 kJ/mol lower, in which a new H–Si bond has formed, so it may not last.", "Only one of the two searches found the lowest saddle, and it found no other near it. So this pair's saddles are easily missed, and a far lower one may exist.", "The product's values are for its lowest isomer, whose new ligands are 135° apart. The path may end in a higher isomer that has them side by side, and no way between the two was sought."]}, "run_times": ["search over shapes, conformers and spins, with the learned potential OrbMol-v2, 3 runs (5 to 16 atoms): 13 to 101 s each on 4 vCPUs (AMD EPYC, Intel Xeon).", "ωB97X-D3(BJ) relaxations and vibrations, and single points in four functionals, in PySCF (11 atoms): 1,636 s on 8 vCPUs (AMD EPYC).", "ωB97X-D3(BJ) relaxations and vibrations, and single points in four functionals, in PySCF (5 atoms): 24 s on 4 vCPUs (AMD EPYC).", "ωB97X-D3(BJ) relaxations and vibrations, and single points in four functionals, in PySCF (16 atoms): 3,358 s on 16 vCPUs (Intel Xeon).", "search for a reaction's path, with the learned potential OrbMol-v2, 2 runs (16 atoms): 206 to 829 s each on 16 vCPUs (AMD EPYC, Intel Xeon).", "ωB97X-D3(BJ) single points along a path, in PySCF (16 atoms): 929 s on 16 vCPUs (AMD EPYC).", "ωB97X-D3(BJ) saddle search and vibrations, and single points in four functionals, in PySCF (16 atoms): 952 s on 16 vCPUs (Intel Xeon).", "ωB97X-D3(BJ) relaxation of a complex, its vibrations, and single points in four functionals, in PySCF (16 atoms): 2,582 s on 16 vCPUs (AMD EPYC).", "CCSD(T) in a triple-zeta basis, and MP2 in that and a quadruple-zeta one, in PySCF, 3 runs (11 to 16 atoms): 2,305 to 9,512 s each on 32 vCPUs (AMD EPYC).", "CCSD(T) in a triple-zeta basis, and MP2 in that and a quadruple-zeta one, in PySCF (5 atoms): 38 s on 4 vCPUs (AMD EPYC)."]}